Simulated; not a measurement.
{"reaction": "Pt(acac)2 + H → Pt(CH3C(O)CHC(CH2)O)(acac) + H2", "what": "Abstraction in the gas: H takes H from C.", "abbreviations": {"acac": "acetylacetonate, C5H7O2"}, "about": "One reaction of two uncharged molecules in the gas. The first is a precursor for atomic layer or chemical vapour deposition, a fragment of one or the product of its earlier exchanges, and the other a co-reactant, etchant, by-product or radical that it may meet. Such reactions run where doses overlap, and are only analogues of those on a surface. The reaction was listed by rule, so the same pair may react faster in another way, and its molecules may never have been made. Each is taken as a monomer, though some, such as BH3 and many of Al's, dimerise. Formulas show which atoms are joined, and no multiple bonds.", "method": {"program": "PySCF 2.15.1, in Gaussian basis sets with density fitting. Elements beyond Kr have scalar-relativistic core potentials, and lighter ones no relativity.", "search": "The learned potential OrbMol-v2 searched each molecule's shapes, conformers and spins. It sought the path from random guesses with the bonds half made, and by drawing the free molecules together, and followed each saddle down on both sides. Isomers of one complex are taken to interconvert freely.", "structures": "The lowest few forms of each molecule and the lowest path's saddles were relaxed in ωB97X-D3(BJ), in def2-TZVP with def2-SVP on C and H. So were that path's intermediates, and the reactants' complex and the deepest one where the potential binds them by over 34 kJ/mol, in one whole spin. That functional also gave the harmonic vibrations (by finite differences), the dipoles, the Mayer bond orders and the Hirshfeld charges, whose free atoms are spherical, spin-restricted Hartree–Fock ones.", "energies": "Single points on those structures in def2-TZVPD, with no counterpoise correction. ωB97M-V is the main method, and each molecule has the spin that is lowest in it. Open shells are unrestricted, and so is a singlet saddle, pair's complex or molecule with a partly filled d shell, where ωB97X-D3(BJ) finds that lower. Those states were tested for stability only in that functional, from which the others start. The d⁰ molecules of Cr, Ru and Os were tested too, unless a doubt says otherwise, but are taken as open shells only where all four functionals prefer that by 8 kJ/mol or more, since exact exchange favours it. Other singlet molecules are restricted and untested. r²SCAN has no exact exchange, and usually puts barriers too low. Spin–orbit coupling is left out, but for the levels of free O, OH and halogen atoms, which are from separate first-order PBE0 runs in our DFT code.", "thermal_terms": "Ideal gases at 1 bar, of rigid rotors with unscaled harmonic vibrations, each in one conformer. The entropy of modes under about 100 cm⁻¹ is damped by Grimme's formula. All the methods share these terms.", "rates": "Transition-state theory from the free reactants over each saddle, with Eckart's tunnelling. That is in series with their meeting, as hard spheres 5 Å across, and with the products' parting, by detailed balance with such a meeting (or for a single product, with its falling apart at kT/h). They're forward rates, in the limit of high pressure, with any complex in a steady state. An error of 10 kJ/mol changes one eightfold at 300 °C. The shared entropies' error can be tenfold too, and isn't in the spread."}, "known_errors": ["Against measurements on small molecules, ωB97M-V missed three of our five marks. Its reaction enthalpies are off by 7 kJ/mol on average (8%) in 27 cases with no transition metal, which passed, and by 20 (24%) in 14 with one, which missed. Its 16 rates of abstraction are off threefold on average, which passed. Its 12 other rates are off twentyfold, and their changes between like cases by 106%, which missed. The worst are its only two of transition metals: Ti(NMe2)4 with NH3 is ten million times too slow, for no known reason, and Fe(CO)4 with H2, which changes spin, 20,000 times too fast. Its 20 activation energies are off by 7 kJ/mol (42%), which missed. In that order CCSD(T), which lacks that Ti case, is off by 6%, 16%, elevenfold, eightfold and 21%. Four more cases have no calculated rate. Nearly all the rates are of silanes and germanes, and none is of Mo, W, Ru, Rh or Ir, nor of an exchange between centres, a silylation, an addition to an oxo or a transfer of O.", "In 47 random cases with a rate, most of them small, a separate search from other random starts gave one over ten times higher in 1 (2%), by 300,000 times, and over ten times lower in 2.", "DFT refines only the potential's lowest saddle for a stage, unless that fails. "], "molecules": {"Pt(acac)2": {"spin": "singlet", "reacting_bonds": ["C–H 1.10 Å, order 0.96"], "charges_e": ["Pt +0.34", "C -0.11"], "dipole_D": 0.0, "symmetry_number": 4}, "H": {"spin": "doublet", "dipole_D": 0.0, "symmetry_number": 1}, "Pt(CH3C(O)CHC(CH2)O)(acac)": {"spin": "doublet", "charges_e": ["Pt +0.34"], "dipole_D": 0.32, "symmetry_number": 1}, "H2": {"spin": "singlet", "reacting_bonds": ["H–H 0.76 Å, order 1.00"], "dipole_D": 0.0, "symmetry_number": 2}}, "reaction_enthalpy_at_298_K_kJ_mol": {"ωB97M-V": -35.8, "PW6B95-D3(BJ)": -44.4, "PBE0-D3(BJ)": -37.0, "r²SCAN-D4": -60.1, "range": "24.3 kJ/mol, 55% of their mean size", "signs": "agree"}, "of_which_zero_point_kJ_mol": -8.6, "reaction_entropy_at_298_K_J_mol_K": 24.3, "ωB97M-V_reaction_free_energy_at_1_bar_kJ_mol": {"100 °C": -45.1, "200 °C": -48.2, "300 °C": -51.3, "400 °C": -54.6}, "paths": [{"whole_spin": "doublet", "tries": 224, "path": "The lowest found. A lower one may exist.", "stages": [{"saddle_between": "the reactants' complex and the products' complex, by descents on the potential, whose saddle is like this one", "imaginary_mode_cm-1": "1495i", "enthalpy_over_the_free_reactants_at_298_K_kJ_mol": {"ωB97M-V": 29.9, "PW6B95-D3(BJ)": 19.0, "PBE0-D3(BJ)": 14.8, "r²SCAN-D4": -3.6, "range": "33.5 kJ/mol, 199% of their mean size", "signs": "differ"}, "of_which_zero_point_kJ_mol": -6.6, "entropy_at_298_K_J_mol_K": -83.2, "parting": ["C–H 1.32 Å, order 0.51"], "forming": ["H–H 0.97 Å, order 0.48"], "charge_on_the_first_reactants_atoms_e": 0.01, "spin_on_them": 0.55, "structure_Å": "Pt 0.00 0.00 0.00; C -2.65 -0.81 3.21; H -1.83 -1.20 4.16; H -2.82 0.24 3.47; H -3.51 -1.47 3.35; C -1.89 -0.99 1.94; O -1.16 0.00 1.62; C -2.00 -2.22 1.26; H -2.67 -2.96 1.69; C -1.31 -2.58 0.09; C -1.52 -3.94 -0.51; H -2.24 -4.54 0.06; H -1.87 -3.83 -1.55; H -0.56 -4.47 -0.55; O -0.49 -1.85 -0.55; C 1.52 3.94 0.50; H 1.88 3.83 1.53; H 2.24 4.54 -0.08; H 0.56 4.47 0.55; C 1.30 2.58 -0.10; O 0.49 1.85 0.55; C 1.98 2.22 -1.28; H 2.65 2.97 -1.71; C 1.88 0.99 -1.96; C 2.68 0.76 -3.22; H 1.99 0.52 -4.04; H 3.29 1.63 -3.49; H 3.34 -0.11 -3.07; O 1.16 0.00 -1.61; H -1.24 -1.49 4.87"}], "lowest_complexes_found": [{"what": "the reactants' complex", "enthalpy_over_the_free_reactants_at_298_K_kJ_mol": {"ωB97M-V": -47.5, "PW6B95-D3(BJ)": -45.4, "PBE0-D3(BJ)": -49.9, "r²SCAN-D4": -69.3, "range": "23.9 kJ/mol, 45% of their mean size", "signs": "agree"}, "entropy_at_298_K_J_mol_K": -91.2, "parting": ["C–H 1.10 Å, order 0.95"], "forming": ["H–H 4.55 Å, order 0.00"], "other_bonds_between_the_two": ["Pt–H 1.77 Å, order 0.69"], "charge_on_the_first_reactants_atoms_e": 0.14, "spin_on_them": 0.59}]}], "rates": {"°C": [100, 200, 300, 400], "log10_rate_constant_cm3_per_molecule_and_s": {"ωB97M-V": [-14.3, -13.4, -12.9, -12.4], "PW6B95-D3(BJ)": [-12.8, -12.3, -11.9, -11.6], "PBE0-D3(BJ)": [-12.2, -11.8, -11.5, -11.2], "r²SCAN-D4": [-10.3, -10.2, -10.2, -10.1], "range": [4.0, 3.2, 2.7, 2.3]}, "ωB97M-V_log10_chance_per_collision": [-5.6, -4.8, -4.3, -3.9], "ωB97M-V_limited_at_300_°C_by": "a saddle", "ωB97M-V_tunnelling_factor_at_the_highest_saddle": [4.7, 2.6, 1.9, 1.6]}, "run_times": ["search over shapes, conformers and spins, with the learned potential OrbMol-v2, 2 runs (28 to 29 atoms): 145 to 207 s each on 16 vCPUs (AMD EPYC).", "ωB97X-D3(BJ) relaxations and vibrations, and single points in four functionals, in PySCF, 2 runs (28 to 29 atoms): 3,255 to 6,389 s each on 16 vCPUs (AMD EPYC).", "ωB97X-D3(BJ) relaxations and vibrations, and single points in four functionals, in PySCF, 2 runs (1 to 2 atoms): 3 to 8 s each on 4 vCPUs (AMD EPYC).", "search over shapes, conformers and spins, with the learned potential OrbMol-v2 (2 atoms): 12 s on 4 vCPUs (Intel Xeon).", "search for a reaction's path, with the learned potential OrbMol-v2, 2 runs (30 atoms): 774 to 822 s each on 16 vCPUs (AMD EPYC).", "ωB97X-D3(BJ) saddle search and vibrations, and single points in four functionals, in PySCF (30 atoms): 5,721 s on 16 vCPUs (AMD EPYC).", "ωB97X-D3(BJ) relaxation of a complex, its vibrations, and single points in four functionals, in PySCF (30 atoms): 10,421 s on 16 vCPUs (AMD EPYC)."]}